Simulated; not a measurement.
{"property": "local vibrational modes of a defect", "host": "monoclinic ZrO₂", "formula": "ZrO2", "defect": "Cl on a site of O paired with Si on a site of Zr", "symbol": "Cl_O–Si_Zr", "charge": "-1", "space_group_of_the_host": "P2_1/c", "series": ["Local modes of Si on a site of Zr paired with another defect, in monoclinic ZrO₂", "Local modes of Cl_O–Si_Zr in monoclinic ZrO₂, by charge", "Local modes of Cl_O–Si_Zr(-1) across hosts"], "method": "Every value is calculated by DFT, and not measured, in the plane-wave PAW program VASP 6.6.1, and is in the meta-GGA r²SCAN unless it's under another method's name. The cell has 72 sites, on the lattice of r²SCAN in our DFT code, with one mean-value k-point, a cutoff of 500 eV and the PAW files Cl_GW, O_GW_new, Si and Zr_sv_GW. Its charge has a uniform background, and its forces no correction for that. Each run began with a rough one in PBEsol, from neutral atoms, whose mismatch in charge can set off a BRMIX warning there. The form and spin that it starts from were the lowest at this charge in HSE06, in a search of many sites, shapes and spins in our DFT code, on an earlier build, in which this charge is stable for some Fermi levels. That leaves out states whose carrier spreads into the host's bands. Such a search misses a lower form in about 4% of cases. r²SCAN relaxed that start, and moved the light atom (Si#1) by ±0.02 Å along three axes. The other force constants began as the perfect supercell's in r²SCAN, with guessed springs for new bonds. Those that a local mode needs were then calculated, by further moves along it, until at least 95% of it lay along calculated moves. That analysis is by our own code. To compare methods, the screened hybrid HSE06 and the GGAs PBEsol and RPBE were each set to relax the defect in that cell, and to move it there along the highest of those modes, up to three (only the highest of a degenerate set), allowing for a small change in their shape. All keep that one lattice. Each method's own would change its values. There is no dispersion term, spin–orbit coupling, temperature or zero-point expansion of the lattice.", "lab_check": "For modes of heavier atoms, r²SCAN passed a check against 45 measured lines in semiconductors, with none in an oxide. It found no mode for one. Its harmonic values of the rest were 2.0% off on average and 9% at worst, and its changes between defects in one host were 8% off, with the right sign in 269 of the 270 that were over 3%. HSE06 was about 2% off, and PBEsol and RPBE 3 to 4% too low. Over both H and heavier atoms, 45 isotope shifts were 4.6% off. Most of the measured lines were read in abstracts, reviews and tables, and no mode in a gap of the host's bands was among them.", "known_error": "In 95 defects in oxides, nitrides and other crystals with wide gaps, a cell of about twice this size changed local modes by 0.5% on average and 2.6% at most, but for one that relaxed otherwise. A 2×2×2 k-mesh changed those of about 120 defects by 0.2% on average and 3% at most. Harder PAW files at 950 eV changed 115 defects' modes by 0.5% on average and 7% at most. Moving every atom changed three defects' by at most 0.2%. A mode near a band's edge can count as local in one cell and not in another, and one can be missed if it's weakly localised, above all in a gap, or if it lies mostly on a displaced neighbour. Under 1,000 cm⁻¹ HSE06's values, which come from its forces, are now and then rough. ", "definitions": "A local mode here lies outside the perfect crystal's phonon bands (over 1% above their top, or in a gap and 2.5% clear of them), and has at least 30% of its kinetic energy on the light atoms and their neighbours. The defect's other atoms may have modes of their own, which are given apart, and only where they were calculated and lie over 2% above the bands. The point group is that of the atoms within about 3 Å of the defect, to 0.05 Å. Modes that it makes degenerate are given as one, at their mean, since the cell's shape and its k-points can split them, and can lower the point group too. Wavenumbers are harmonic unless they're called anharmonic, and are for each element's commonest isotope. Whether a mode shows in infrared absorption or Raman scattering isn't calculated. A light atom's force constants and own wavenumbers are with every other atom held, along its three principal axes, and aren't lines of a spectrum. Its quartiles are those of the wavenumbers among which its kinetic energy along that axis is shared once all atoms move. Inside the host's bands these are rough, since they rest mostly on the perfect crystal's force constants, and are no sharp lines. A small v is a vacancy.", "notes": ["In its shape's description a list of an atom's neighbours stops at twelve, so more can lie within its range of lengths."], "structure_in_r²SCAN": {"shape": "One Cl lies 0.99 Å from a 3-fold site of O, with 3 Zr at 2.58 to 2.79 Å, 1 Si at 2.70 Å and 8 O at 2.79 to 2.98 Å. One Si lies between the sites, with 3 O at 1.68 to 1.78 Å. A 7-fold site of Zr is empty, 1.90 Å from the Cl and 1.62 Å from the Si. Those two atoms are 2.70 Å apart.", "point_group": "C1", "atoms_Å": {"Si#1": "0.000 0.000 0.000", "O#2": "-0.793 -0.426 -1.419", "O#3": "1.436 -0.913 0.148", "O#4": "-1.021 -1.087 0.964", "O#5": "0.309 0.994 -3.845", "Cl#6": "0.108 2.315 -1.391"}, "largest_force_left_eV/Å": 0.004}, "electrons_in_r²SCAN": {"net_spin_μB": 0, "least_gap_within_one_spin_at_the_k_point_eV": 2.2, "energies_of_other_net_spins_above_it_unrelaxed_eV": {"2 μB": 1.99}}, "top_of_the_host's_phonon_bands_in_r²SCAN": "806 cm⁻¹, from the force constants of a perfect cell of 144 sites. Those lack the long-range field of the longest longitudinal optical waves, which may lie higher, or in a gap. Without that field a gap among the optical bands can also close, and a mode in it then isn't listed.", "local_modes": [{"r²SCAN_wavenumber_cm⁻¹": 825, "degeneracy": 1, "lies": "2% above the host's phonon bands, but so near them that the longest longitudinal optical waves, which the cell lacks, may reach it", "motion": "It mainly stretches O#2–Si#1.", "shares_of_its_kinetic_energy": {"O#2": 0.54, "Si#1": 0.2, "O#5": 0.08}, "moves_for_a_longest_of_1": {"Si#1": "0.25 0.11 0.37", "O#2": "-0.44 -0.16 -0.89", "O#3": "-0.05 0.03 -0.01", "O#4": "-0.08 -0.07 0.09", "O#5": "-0.29 -0.25 0.06"}, "changes_of_bonds_with_those_moves": {"Si#1–O#2": 1.45, "Si#1–O#3": -0.25, "Si#1–O#4": 0.15}, "isotopes_in_r²SCAN": [{"change": "³⁰Si in place of ²⁸Si at Si#1", "wavenumber_cm⁻¹": 820, "shift_cm⁻¹": -5.3}, {"change": "¹⁸O in place of ¹⁶O at O#2", "no_value": "It then mixes with other modes, or no longer counts as local."}], "by_method_cm⁻¹": {"r²SCAN": 825, "HSE06": 827, "PBEsol": 791, "RPBE": 801}, "methods'_range_as_%_of_their_mean": 4.5}], "light_atoms_in_r²SCAN": [{"atom": "Si#1", "neighbours_Å": {"O#2": 1.68, "O#3": 1.708, "O#4": 1.776}, "principal_axes": [{"axis": "-0.68 -0.11 -0.72", "force_constant_eV/Å²": 29.3, "own_wavenumber_cm⁻¹": 534, "quartiles_cm⁻¹": [320, 410, 730]}, {"axis": "-0.39 0.89 0.23", "force_constant_eV/Å²": 23.5, "own_wavenumber_cm⁻¹": 478, "quartiles_cm⁻¹": [310, 410, 560]}, {"axis": "0.62 0.43 -0.65", "force_constant_eV/Å²": 18.6, "own_wavenumber_cm⁻¹": 425, "quartiles_cm⁻¹": [240, 350, 540]}]}], "bonds_by_method_Å": {"mean from Si#1 to O#2 and O#3": {"r²SCAN": 1.694, "HSE06": 1.695, "PBEsol": 1.713, "RPBE": 1.709}}, "host_crystal": {"primitive_cell_Å": ["5.1534 0.0000 -0.0098", "0.0000 5.2249 0.0000", "-0.8617 0.0000 5.2606"], "supercell_matrices": {"72 sites": [[-1, 1, 1], [-1, -1, 1], [1, 0, 2]]}}, "run_times": ["r²SCAN relaxation, force constants and local modes, in VASP, in the small cell (72 atoms): 4,955 s on 16 vCPUs (AMD EPYC).", "HSE06 relaxation and displacements, in VASP, in the small cell (72 atoms): 3,928 s on 32 vCPUs (AMD EPYC).", "PBEsol relaxation and displacements, in VASP, in the small cell (72 atoms): 356 s on 16 vCPUs (AMD EPYC).", "RPBE relaxation and displacements, in VASP, in the small cell (72 atoms): 619 s on 16 vCPUs (AMD EPYC).", "r²SCAN single point at another spin, in VASP, in the small cell (72 atoms): 258 s on 16 vCPUs (AMD EPYC)."]}